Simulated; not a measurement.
{"formula": "Sr3(SeO3)2I2", "space_group": "C2", "property": "orbital make-up of the electronic states", "method": {"name": "r²SCAN, with Löwdin's projections of the states", "program": "our DFT code", "known_error": "In our tests on 61 crystals, our DFT code and VASP agreed within 0.05 eV on a centre and 1 point on a share nine times in ten, but another choice of orbitals often changes a share by 10 to 60% of itself, and typically moves a centre by 0.1 eV, or by 0.3 for an early metal's d and 0.7 for a metal's p."}, "notes": ["Our DFT code projects the states on free atoms' orbitals, made orthogonal by Löwdin's method, and our own script averages over energy, so counts and shares are approximate.", "A shell's centre is the mean energy of the middle 80% of its filled states, over all its element's atoms, and its marks are the means around their 10% and 90% points. Its count includes its share of the bonds, so a formally empty shell has one too.", "What a shell has below the lowest energy that is counted, as in the 2s bands of N, O and F, is left out, so its count can be short.", "Energies are from the valence-band top, and states are counted down to −12 eV. A shell may have gaps between its marks, so its centre is a mean and needn't be a level. Weight in a distant band can pull a mark far out, and the centre too.", "The shares of the highest filled and the lowest empty state are means over any states that are degenerate with them. Those within 0.3 eV can differ, since a flatter band nearby can outweigh that state.", "The rest of the states lies in shells that aren't named, such as most elements' outer s, or in no orbital, as between the atoms. Most metals' empty p shells aren't projected on, so their neighbours' counts and shares take in part of that weight.", "The empty d shell of Sr is projected on for the shares, and not for the counts.", "The d shell of Sr is wide enough to take in part of the neighbours' states, so its weight in the filled states can be too high.", "These states are calculated without spin–orbit coupling, which would split I 5p and Se 4p.", "The remaining notes are on the crystal's structure and ground state.", "The gap in r²SCAN is typically 20 to 30% too narrow, by our tests.", "With spin–orbit coupling a gap in r²SCAN is usually too narrow, so it needn't be nearer the real one than the gap without."], "structure": {"cell": {"a": 13.251, "b": 5.703, "c": 7.424, "beta": 94.01}, "sites": [["Sr", "2a", 0, 0, 0], ["Sr", "4c", 0.2114, 0.5476, 0.1864], ["Se", "4c", 0.0959, 0.5458, 0.7633], ["I", "4c", 0.1445, 0.0592, 0.3994], ["O", "4c", 0.0247, 0.5938, 0.1939], ["O", "4c", 0.1328, 0.3082, 0.8966], ["O", "4c", 0.153, 0.7674, 0.895]], "relaxed_in": "r²SCAN", "starting_structure": "a guess, made by putting other elements into another crystal's structure, and relaxing or resizing it with learned potentials"}, "values": {"filled_shells": {"Se 4p": {"electrons_per_atom": 2.1, "centre_eV": -5.09, "lower_mark_eV": -6.2, "upper_mark_eV": -1.7}, "I 5p": {"electrons_per_atom": 5.7, "centre_eV": -1.02, "lower_mark_eV": -2.0, "upper_mark_eV": -0.2}, "O 2p": {"electrons_per_atom": 5.0, "centre_eV": -2.87, "lower_mark_eV": -5.8, "upper_mark_eV": -1.1}}, "shares_within_0.3_eV_of_the_valence_band_top_percent": {"I 5p": 68, "O 2p": 23, "Sr 4d": 3, "Se 4p": 2, "the rest": 4}, "shares_within_0.3_eV_of_the_conduction_band_bottom_percent": {"Se 4p": 43, "Sr 4d": 18, "O 2p": 17, "I 5p": 1, "the rest": 22}, "shares_of_the_highest_filled_state_percent": {"I 5p": 68, "O 2p": 24, "Sr 4d": 3, "Se 4p": 2, "the rest": 4}, "shares_of_the_lowest_empty_state_percent": {"Se 4p": 40, "Sr 4d": 24, "O 2p": 15, "I 5p": 1, "the rest": 20}}, "ground_state": {"method": "r²SCAN", "program": "our DFT code", "energy_above_hull_meV_per_atom": 0, "magnetic_order": "none"}, "run_times": {"this_property": ["Our DFT code, r²SCAN single point with density of states, 2 runs (13 atoms, 100 k-points, 968-point k-mesh for the density of states): 80 s to 2.0 min each on 16 vCPUs (Intel Xeon).", "Of these, the runs added for the analysis of the shells (methods run: r²SCAN) used 32 vCPU-minutes.", "Of these, the runs added for the analysis of the band edges (methods run: r²SCAN) used 21 vCPU-minutes.", "A calculation may also rest on runs that weren't added for it."]}}